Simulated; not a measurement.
{"formula": "YCrPoO6", "space_group": "P-31c", "property": "magnetic ground state among collinear orders", "method": {"name": "r²SCAN", "program": "dft", "known_error": "On insulators without a U in our tests, it told rightly whether a magnet has a net moment or is an antiferromagnet in 124 of 135, missed measured ordered moments by 0.4 μB on average, and gave an order to 9 of 22 that really have none."}, "notes": ["The moments are spins alone, and a site's is that within a sphere whose radius is about 0.4 of its atom's shortest bond.", "The values with spin–orbit coupling rest on a further run, with no atom moved and the spins started along c. All the others leave it out.", "Nearly all the compounds of Po from which the hull is built are copies of like elements' compounds, so a missing competing phase is likelier than usual."], "caution": "Some of these results are doubtful; see the notes after them.", "structure": {"cell": {"a": 5.258, "c": 9.692}, "sites": [["Y", "2b", 0, 0, 0], ["Cr", "2c", "1/3", "2/3", 0.25], ["Po", "2d", "2/3", "1/3", 0.25], ["O", "12i", -0.0191, 0.3466, 0.6375]], "relaxed_in": "r²SCAN", "starting_structure": "a guess, made by putting other elements into another crystal's structure, with its cell estimated from like compounds, by learned potentials and a fit to DFT's volumes"}, "values": {"magnetic_order": "antiferromagnetic", "kind_of_order_is_decided_in_this_method": true, "net_moment_μB_per_formula_unit": 0.0, "site_moments_μB": {"Cr": [2.11, -2.11], "O": 0.0}, "with_spin_orbit": {"sizes_of_spin_moments_μB": {"Cr": 2.12}}, "without_it_on_the_same_k_points": {"sizes_of_spin_moments_μB": {"Cr": 2.11}}, "list_of_orders": [{"order": "the ground state's order (spins opposed in 2/3 of the Cr–Cr pairs at 5.25 Å and 1/3 at 5.73 Å)", "energy_meV_per_magnetic_atom": -72}, {"order": "spins opposed in 2/3 of the Cr–Cr pairs at 5.25 Å and half at 5.73 Å", "energy_meV_per_magnetic_atom": -71}, {"order": "spins opposed in 2/3 of the Cr–Cr pairs at 5.25 Å and 2/3 at 5.73 Å", "energy_meV_per_magnetic_atom": -71}, {"order": "parallel spins", "energy_meV_per_magnetic_atom": 0}]}, "ground_state": {"method": "r²SCAN", "program": "dft", "energy_above_hull_meV_per_atom": 136}, "notes_on_the_results": {"notes": ["By their coarse meshes of k-points, the list's energies can be several meV off.", "Spins are opposed in 2/3 of the Cr–Cr pairs at 5.26 Å and in 1/3 at 5.72 Å. The spins form (100) layers 1.5 to 3.0 Å apart, two up and two down.", "This is the lowest state found from seven collinear starts. The list's distances and energies, per Cr, are from rougher runs with fewer k-points, on the structure relaxed from parallel spins. With the two compared states relaxed and with the full k-points, this state lies 89 meV per Cr below parallel spins. The list leaves out further states, from +0.1 up.", "By our own fit to the orders' energies, the Cr–Cr pairs at 5.25 Å favour opposed spins, yet this order has 1/3 of them parallel. So a non-collinear order, which this search leaves out, is likely to be lower.", "The ground state's band edges weren't searched for again with spin–orbit coupling, so its gap with that may be too wide.", "Without a U, the gap in r²SCAN of a compound with moments on an open d shell can be several times too narrow."]}}